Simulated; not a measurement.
{"reaction": "WF6 + C6H5OH → W(OC6H5)F5 + HF", "site": "C6H5OH stands for a phenolic hydroxyl. The surface is an oxidised carbon mask, or a resist.", "what": "Exchange. It breaks W–F and H–O, and makes W–O and H–F.", "about": "In area-selective deposition, unwanted growth often starts at a few sites or flaws of the surface that should stay bare. This is one first reaction at such a site, of a precursor, a fragment of one, an inhibitor, a co-reactant or a by-product. The second reactant is a small molecule that stands for one site of a surface, and its other groups only cap the bonds that would go on into the solid. It's free in the gas, so it lacks the solid's stiffness, crowding and neighbouring sites, and a cap that bends round and binds can set a value or a trend. Each molecule is taken as a monomer, though some dimerise, as many of Al's do. The entropies and rates are those of two free molecules, so they don't give a chance of sticking to a surface. The reaction was listed by rule, so the same pair may react faster in another way, and its molecules may never have been made. A complex may be held by a cap, and needn't be the lowest. Formulas show which atoms were joined at the start, and no multiple bonds.", "method": {"program": "PySCF 2.15.1, in Gaussian basis sets with density fitting. Elements beyond Kr have scalar-relativistic core potentials, and lighter ones no relativity.", "search": "The learned potential OrbMol-v2 searched each molecule's shapes, conformers and spins. It sought the path from random guesses with the bonds half made, and by drawing the free molecules together, and followed each saddle down on both sides. Isomers of one complex are taken to interconvert freely.", "structures": "The lowest few forms of each molecule and the lowest path's saddles were relaxed in ωB97X-D3(BJ), in def2-TZVP with def2-SVP on C and H. So were that path's intermediates, and the reactants' complex and the deepest one where the potential binds them by over 34 kJ/mol, in one whole spin. That functional also gave the harmonic vibrations (by finite differences), the dipoles, the Mayer bond orders and the Hirshfeld charges, whose free atoms are spherical, spin-restricted Hartree–Fock ones.", "energies": "Single points on those structures in def2-TZVPD, with no counterpoise correction. ωB97M-V is the main method, and each molecule has the spin that is lowest in it. Open shells are unrestricted, and so is a singlet saddle, pair's complex or molecule with a partly filled d shell, where ωB97X-D3(BJ) finds that lower. Those states were tested for stability only in that functional, from which the others start. The d⁰ molecules of Cr, Ru and Os were tested too, unless a doubt says otherwise, but are taken as open shells only where all four functionals prefer that by 8 kJ/mol or more, since exact exchange favours it. Other singlet molecules are restricted and untested. r²SCAN has no exact exchange, and usually puts barriers too low. Spin–orbit coupling is left out, but for the levels of free O, OH and halogen atoms, which are from separate first-order PBE0 runs in our DFT code.", "thermal_terms": "Ideal gases at 1 bar, of rigid rotors with unscaled harmonic vibrations, each in one conformer. The entropy of modes under about 100 cm⁻¹ is damped by Grimme's formula. All the methods share these terms.", "rates": "Transition-state theory from the free reactants over each saddle, with Eckart's tunnelling. That is in series with their meeting, as hard spheres 5 Å across, and with the products' parting, by detailed balance with such a meeting (or for a single product, with its falling apart at kT/h). They're forward rates, in the limit of high pressure, with any complex in a steady state. An error of 10 kJ/mol changes one eightfold at 300 °C. The shared entropies' error can be tenfold too, and isn't in the spread."}, "known_errors": ["Against measurements on small molecules, ωB97M-V missed three of our five marks. Its reaction enthalpies are off by 7 kJ/mol on average (8%) in 27 cases with no transition metal, which passed, and by 20 (24%) in 14 with one, which missed. Its 16 rates of abstraction are off threefold on average, which passed. Its 12 other rates are off twentyfold, and their changes between like cases by 106%, which missed. The worst are its only two of transition metals: Ti(NMe2)4 with NH3 is ten million times too slow, for no known reason, and Fe(CO)4 with H2, which changes spin, 20,000 times too fast. Its 20 activation energies are off by 7 kJ/mol (42%), which missed. In that order CCSD(T), which lacks that Ti case, is off by 6%, 16%, elevenfold, eightfold and 21%. Four more cases have no calculated rate. Nearly all the rates are of silanes and germanes, and none is of Mo, W, Ru, Rh or Ir, nor of an exchange between centres, a silylation, an addition to an oxo or a transfer of O.", "In 47 random cases with a rate, most of them small, a separate search from other random starts gave one over ten times higher in 1 (2%), by 300,000 times, and over ten times lower in 2.", "DFT refines only the potential's lowest saddle for a stage, unless that fails. ", "No site's model was checked against a measurement on a surface. So a small difference between two sites may be chance."], "molecules": {"WF6": {"spin": "singlet", "reacting_bonds": ["W–F 1.84 Å, order 1.09"], "charges_e": ["W +0.99"], "dipole_D": 0.0, "symmetry_number": 24}, "C6H5OH": {"spin": "singlet", "reacting_bonds": ["H–O 0.96 Å, order 0.96"], "dipole_D": 1.35, "symmetry_number": 1}, "W(OC6H5)F5": {"spin": "singlet", "reacting_bonds": ["W–O 1.82 Å, order 1.26"], "charges_e": ["W +0.94"], "dipole_D": 4.94, "symmetry_number": 1}, "HF": {"spin": "singlet", "reacting_bonds": ["H–F 0.93 Å, order 0.97"], "dipole_D": 1.9, "symmetry_number": 1}}, "reaction_enthalpy_at_298_K_kJ_mol": {"ωB97M-V": -1.7, "PW6B95-D3(BJ)": -13.8, "PBE0-D3(BJ)": -10.4, "r²SCAN-D4": -2.7, "range": "12.1 kJ/mol, of values near zero", "signs": "too near zero to tell"}, "of_which_zero_point_kJ_mol": -7.4, "reaction_entropy_at_298_K_J_mol_K": -11.8, "ωB97M-V_reaction_free_energy_at_1_bar_kJ_mol": {"100 °C": 3.6, "200 °C": 5.9, "300 °C": 8.3, "400 °C": 10.7}, "paths": [{"whole_spin": "singlet", "tries": 160, "path": "The lowest found. A lower one may exist.", "stages": [{"saddle_between": "the reactants' complex and the products' complex, by descents on the potential, whose saddle is like this one", "imaginary_mode_cm-1": "331i", "enthalpy_over_the_free_reactants_at_298_K_kJ_mol": {"ωB97M-V": 68.6, "PW6B95-D3(BJ)": 68.2, "PBE0-D3(BJ)": 68.7, "r²SCAN-D4": 59.6, "range": "9.1 kJ/mol, 14% of their mean size", "signs": "agree"}, "of_which_zero_point_kJ_mol": -3.1, "entropy_at_298_K_J_mol_K": -168.6, "parting": ["W–F 2.23 Å, order 0.45", "H–O 1.28 Å, order 0.33"], "forming": ["W–O 2.04 Å, order 0.76", "H–F 1.07 Å, order 0.60"], "charge_on_the_first_reactants_atoms_e": -0.09, "structure_Å": "W 0.00 0.00 0.00; F 1.72 0.62 -0.22; F -0.21 1.26 -1.34; F -0.40 1.26 1.28; F -2.16 0.22 -0.48; F -0.03 -1.29 -1.30; F 1.02 -1.08 1.11; O -1.36 -1.15 0.99; H -2.23 -0.50 0.31; C -1.35 -1.64 2.28; C -0.89 -2.94 2.50; H -0.54 -3.53 1.66; C -0.90 -3.44 3.81; H -0.54 -4.46 3.99; C -1.36 -2.65 4.86; H -1.36 -3.05 5.88; C -1.81 -1.35 4.62; H -2.17 -0.73 5.45; C -1.81 -0.84 3.32; H -2.15 0.18 3.12"}]}], "rates": {"°C": [100, 200, 300, 400], "log10_rate_constant_cm3_per_molecule_and_s": {"ωB97M-V": [-24.9, -22.9, -21.5, -20.6], "PW6B95-D3(BJ)": [-24.9, -22.8, -21.5, -20.5], "PBE0-D3(BJ)": [-25.0, -22.9, -21.5, -20.6], "r²SCAN-D4": [-23.7, -21.9, -20.7, -19.9], "range": [1.3, 1.0, 0.8, 0.7]}, "ωB97M-V_log10_chance_per_collision": [-15.4, -13.4, -12.0, -11.1], "ωB97M-V_limited_at_300_°C_by": "a saddle", "ωB97M-V_tunnelling_factor_at_the_highest_saddle": [1.1, 1.0, 1.0, 1.0]}, "run_times": ["search over shapes, conformers and spins, with the learned potential OrbMol-v2, 4 runs (2 to 18 atoms): 12 to 111 s each on 4 vCPUs (AMD EPYC, Intel Xeon).", "ωB97X-D3(BJ) relaxations and vibrations, and single points in four functionals, in PySCF (7 atoms): 278 s on 8 vCPUs (AMD EPYC).", "ωB97X-D3(BJ) relaxations and vibrations, and single points in four functionals, in PySCF, 2 runs (2 to 13 atoms): 10 to 454 s each on 4 vCPUs (AMD EPYC, Intel Xeon).", "ωB97X-D3(BJ) relaxations and vibrations, and single points in four functionals, in PySCF (18 atoms): 2,370 s on 16 vCPUs (Intel Xeon).", "search for a reaction's path, with the learned potential OrbMol-v2, 2 runs (20 atoms): 612 to 667 s each on 16 vCPUs (AMD EPYC).", "ωB97X-D3(BJ) saddle search and vibrations, and single points in four functionals, in PySCF (20 atoms): 2,012 s on 16 vCPUs (Intel Xeon)."]}